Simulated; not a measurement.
{"material": "C2/m Pt₃Si(110) on Fm-3m BaO(100)", "family": "metals on semiconductors and insulators", "design": {"substrate": "BaO", "film": "Pt3Si", "fit": 1}, "method": "One abrupt interface between two stoichiometric slabs in vacuum, at 0 K, with the film strained to the substrate. Indices are on the axes of each space group's standard setting. Each crystal was relaxed beforehand in r²SCAN+rVV10 in VASP. The learned potential PET-MAD ranked its faces and endings, and with D3 chose the arrangement, and but for magnetic metals and some other magnets set the film's thinning and inner displacements and each slab's far face, which DFT holds as they are. r²SCAN+rVV10 in our DFT code (PAW, 480 eV, dipole correction) relaxed up to 6 Å on each side of the interface, and the same atoms of each slab alone, for up to three pairs of endings. The values are those of the pair with the highest work of separation less the cost of its two cuts, which is the potential's less what the bare slabs gain in DFT. Band edges are those of the unstrained bulk crystals in HSE06, plus any spin–orbit shift from r²SCAN in VASP, lined up by the atoms' potentials in each slab's middle, and followed to the interface along any field there.", "check_against_measurements": {"summary": "The barriers were compared with published measurements on 249 pairs, whatever face was measured and with a pair's two barriers related by its measured gap, and were 0.45 eV off for electrons and 0.53 for holes (root mean square), with the largest misses on wide gaps. Their differences between two substrates under one metal beat predicting none, though for electrons only narrowly without the gaps of over 5 eV, but those between two metals on one substrate didn't: they were 0.44 eV off against 0.38, though 70% of those measured at 0.2 eV or more had the right sign. The works were compared with those of 62 pairs, mostly from liquid drops on ceramics or glass and then raised by 28% (the median by which the solid metals' calculated surface energies exceed their liquids' measured surface tensions), and were 0.76 J/m² too high on average, most of all on nitrides, SiC and diamond, and their differences were worse than predicting none (1.04 against 0.54 J/m²). The dipole is unchecked. Where two metals' barriers were calculated to differ by 0.65 eV or more, the measured difference was typically a third of that, so a ranking of metals is the calculation's, and may not hold in real contacts. The 25 electron barriers that were calculated at 0.6 eV or less, with 1.5 eV or more for holes, were 0.5 eV too low on average. About a fifth of the library was added after this comparison: most of its magnets, ordered alloys and semimetals, every crystal of over 24 atoms, and those with Pr, Nd or a noble gas. Eleven electron barriers with those metals, seven of them Cr's, were then 0.77 eV off, or 0.43 without Cr on BN, which was 2.2 eV too low. Three more were stopped unfinished.", "properties": {"electron barrier": {"bar": "missed, with an error in a change of substrate of 0.63 eV, against a bar of 0.40 and 1.31 for predicting no change", "least_change_taken_as_resolved": "0.65 eV"}, "hole barrier": {"bar": "missed, with an error in a change of substrate of 0.80 eV, against a bar of 0.40 and 1.71 for predicting no change", "least_change_taken_as_resolved": "0.8 eV"}}, "failed": {"a barrier's change between two metals on one substrate": "an error of 0.44 eV, against a bar of 0.40 and 0.38 for predicting no change", "work of separation": "an error in a change of 1.04 J/m², against a bar of 0.45 and 0.54 for predicting no change"}}, "known_limit": "Against measurements of liquid metals on crystals with a gap, this method's works of separation did worse than predicting no change. They are those of ideal, clean faces, and can be many times the measured ones, above all on diamond, SiC and nitrides. Our DFT code often warns that a k-mesh, which is shifted off Γ, lacks the crystal's symmetry. For 107 bulk crystals with that warning, the HSE06 gaps were within 0.1 eV of VASP's. Its effect on the slabs is untested.", "warnings": ["Nothing tests how far the two crystals would react in time, or whether this interface could be grown. Other faces, endings or oxygen contents can give very different values."], "substrate": {"formula": "BaO", "space_group": "Fm-3m", "lattice_lengths_A": [5.516, 5.516, 5.516], "face": "(100)", "cells_in_the_ending": 1, "outer_planes_before_relaxing": "BaO, BaO at 2.8 Å", "on_the_relaxed_bare_face": "each element's outermost atom lies at a depth of 0.0 Å for Ba and 0.1 Å for O", "hse06_gap_eV": 3.23, "r2scan_rvv10_gap_without_spin_orbit_coupling_eV": 2.27, "spin_orbit_coupling_included": true, "bare_ionisation_energy_eV": 4.07, "bare_electron_affinity_eV": 0.84}, "film": {"formula": "Pt3Si", "space_group": "C2/m", "lattice_lengths_A": [7.682, 7.844, 5.382], "face": "(110)", "cells_in_the_ending": 1, "outer_planes_before_relaxing": "Pt₂Si, Pt at 0.5 Å, Pt at 2.1 Å, Pt₂Si at 2.6 Å", "on_the_relaxed_bare_face": "each element's outermost atom lies at a depth of 0.0 Å for Si and 0.0 Å for Pt", "note": "The lattice lengths are the unstrained crystal's, and the bare levels the strained film's.", "bare_work_function_eV": 5.51}, "fit": "3 cells of Pt₃Si(110) on 5 of BaO(100), with [1-12] along [001], in 76.1 Å² and 142 atoms; the film is strained by +0.0% and −2.4% in the plane and +1.4% along its normal", "values": {"electron_barrier_eV": 1.49, "hole_barrier_eV": 1.73, "work_of_separation_J_per_m2": 1.34, "shortest_distance_across_A": 1.66, "interface_dipole_eV": 3.18}, "standard_errors": {}, "definitions": {"electron_barrier_eV": "The substrate's conduction edge less the Fermi level.", "hole_barrier_eV": "The Fermi level less the substrate's valence edge.", "work_of_separation_J_per_m2": "The energy to part the interface into two relaxed slabs, with the film still strained.", "shortest_distance_across_A": "The shortest distance between an atom of the substrate and one of the film.", "interface_dipole_eV": "How far joining raises the film's levels against the substrate's, from where a common vacuum level puts them."}, "search": ["the learned potential PET-MAD, with D3's dispersion, relaxed 32 placings of 2 pairs of endings, and has a work of separation of 1.39 J/m² for this one", "BaO ends, before relaxing and in one cell of its face, in BaO, BaO at 2.8 Å", "Pt₃Si ends, before relaxing and in one cell of its face, in Pt₂Si, Pt at 0.5 Å, Pt at 2.1 Å, Pt₂Si at 2.6 Å"], "other_endings": ["in the same DFT with Pt₃Si ending in Pt, Pt₂Si at 0.4 Å, Pt₂Si at 2.4 Å, Pt at 2.9 Å, which ranks 0.30 J/m² behind: electron barrier 2.22 eV, hole barrier 1.00 eV, dipole +2.46 eV and work of separation 0.99 J/m², with a bare work function of 5.53 eV for Pt₃Si and Pt–O nearest across (its joined cell's furthest atom, of O, moved 0.65 Å)"], "bonding": "shortest distance across 1.66 Å (Si–O, the film's atom first); contacts within 1.17 times their covalent radii and 0.7 Å of both atoms' shortest: Si–O 1.3 per nm² at 1.66 Å, Pt–O 1.3 per nm² at 2.11 Å, Pt–Ba 11.8 per nm² at 3.15–3.77 Å, Si–Ba 2.6 per nm² at 3.36–3.49 Å", "structure": {"cell_A": [[3.901, 3.901, 0.0], [-11.702, 7.801, 0.0], [0.0, 0.0, 44.8]], "symbols": "Ba O Ba O Ba O Ba O Ba O Ba O Ba O Ba O Ba O Ba O Ba O Ba O Ba O Ba O Ba O Ba O Ba O Ba O Ba O Ba O Ba O Ba O Ba O Ba O Ba O Ba O Ba O Ba O Ba O Ba O Ba O Ba O Ba O Ba O Ba O Si Pt Pt Pt Pt Pt Pt Si Si Pt Pt Pt Pt Pt Pt Si Si Pt Pt Pt Pt Pt Pt Si Si Pt Pt Pt Pt Pt Pt Si Si Pt Pt Pt Pt Pt Pt Si Si Pt Pt Pt Pt Pt Pt Si Si Pt Pt Pt Pt Pt Pt Si Si Pt Pt Pt Pt Pt Pt Si Si Pt Pt Pt Pt Pt Pt Si", "substrate_atoms": 70, "positions_from_the_learned_potential_A": [[-7.8, 11.7, 6.77], [-5.86, 9.74, 6.91], [-5.85, 9.76, 9.5], [3.89, 3.9, 9.44], [3.9, 3.9, 12.28], [-5.85, 9.75, 12.28], [-5.85, 9.75, 15.04], [3.9, 3.9, 15.04], [3.9, 3.9, 17.79], [-5.85, 9.75, 17.79], [-5.9, 9.78, 20.54], [-0.0, 0.02, 20.51], [-8.02, 7.93, 23.46], [-5.82, 9.77, 23.05], [-3.9, 7.8, 6.77], [-1.96, 5.84, 6.91], [-1.95, 5.85, 9.5], [-3.91, 7.81, 9.44], [-3.9, 7.8, 12.28], [-1.95, 5.85, 12.28], [-1.95, 5.85, 15.04], [-3.9, 7.8, 15.04], [-3.9, 7.8, 17.79], [-1.95, 5.85, 17.79], [-1.9, 5.85, 20.67], [-3.87, 7.74, 20.66], [-3.62, 3.81, 23.49], [-1.73, 5.97, 23.67], [-7.8, 7.8, 6.77], [-5.86, 5.84, 6.91], [-5.85, 5.85, 9.5], [-7.81, 7.81, 9.44], [-7.8, 7.8, 12.28], [-5.85, 5.85, 12.28], [-5.85, 5.85, 15.04], [-7.8, 7.8, 15.04], [-7.8, 7.8, 17.79], [-5.85, 5.85, 17.79], [-5.88, 5.83, 20.53], [-7.73, 7.73, 20.54], [-4.19, 7.87, 23.4], [-6.0, 5.64, 23.87], [-0.0, 3.9, 6.77], [-9.76, 9.74, 6.91], [1.95, 1.95, 9.5], [-0.01, 3.9, 9.44], [-0.0, 3.9, 12.28], [1.95, 1.95, 12.28], [1.95, 1.95, 15.04], [-0.0, 3.9, 15.04], [-0.0, 3.9, 17.79], [1.95, 1.95, 17.79], [1.94, 1.96, 20.5], [-0.04, 3.97, 20.54], [3.86, 3.91, 23.36], [-9.72, 9.77, 23.0], [-3.9, 3.9, 6.77], [-1.96, 1.94, 6.91], [-1.95, 1.95, 9.5], [-3.91, 3.9, 9.44], [-3.9, 3.9, 12.28], [-1.95, 1.95, 12.28], [-1.95, 1.95, 15.04], [-3.9, 3.9, 15.04], [-3.9, 3.9, 17.79], [-1.95, 1.95, 17.79], [-1.93, 1.95, 20.54], [-3.93, 4.0, 20.63], [0.18, 3.78, 23.46], [-1.88, 1.98, 23.07], [-1.33, 1.38, 38.03], [-8.61, 10.85, 38.03], [-6.12, 9.49, 37.87], [0.28, 5.75, 37.77], [-1.54, 2.65, 35.88], [-0.24, 0.2, 35.51], [0.95, 4.17, 35.41], [-3.82, 3.21, 35.76], [-7.06, 11.02, 33.51], [-0.05, 2.25, 33.49], [-2.76, 2.3, 33.45], [2.35, 3.73, 33.03], [-11.03, 8.22, 31.33], [0.58, 3.15, 30.97], [-2.18, 3.28, 30.84], [2.27, 4.91, 30.95], [-3.52, 3.54, 28.58], [0.78, 5.15, 28.99], [3.25, 3.92, 28.93], [-0.68, 2.74, 28.58], [1.44, 3.65, 26.68], [-2.69, 2.51, 26.5], [-0.04, 1.15, 26.43], [-7.22, 10.64, 26.58], [-7.83, 7.88, 38.03], [-7.31, 5.65, 38.03], [-4.82, 4.29, 37.87], [-10.13, 8.35, 37.77], [-8.04, 9.15, 35.88], [-6.74, 6.7, 35.51], [-9.46, 6.77, 35.41], [1.38, 1.91, 35.76], [-5.76, 5.82, 33.51], [-6.55, 8.75, 33.49], [-9.26, 8.8, 33.45], [-8.05, 6.33, 33.03], [-5.83, 6.92, 31.33], [-5.91, 9.67, 30.99], [-8.66, 9.7, 30.9], [-8.1, 7.44, 30.89], [1.62, 2.24, 28.71], [-9.61, 7.77, 28.94], [-7.11, 6.53, 28.87], [-7.1, 9.28, 28.61], [-8.8, 6.31, 26.54], [-8.97, 9.05, 26.53], [-6.41, 7.75, 26.41], [-6.05, 5.61, 25.53], [-2.63, 6.58, 38.03], [-2.11, 4.35, 38.03], [0.38, 2.99, 37.87], [-4.93, 7.05, 37.77], [-2.84, 7.85, 35.88], [-1.54, 5.4, 35.51], [-4.26, 5.47, 35.41], [-5.12, 8.41, 35.76], [-0.56, 4.52, 33.51], [-5.25, 3.55, 33.49], [-4.06, 7.5, 33.45], [-2.85, 5.03, 33.03], [-0.63, 5.62, 31.33], [-4.63, 4.47, 30.95], [-3.47, 8.4, 30.82], [-2.9, 6.14, 30.88], [-4.81, 8.73, 28.51], [-4.38, 6.48, 28.94], [-1.9, 5.28, 28.61], [-5.76, 4.09, 28.47], [-3.99, 5.03, 26.56], [-3.64, 7.81, 26.48], [-1.58, 6.07, 25.77], [-0.9, 4.06, 26.6]], "relaxed_positions_A": [[-7.8, 11.7, 6.77], [-5.86, 9.74, 6.91], [-5.85, 9.76, 9.5], [3.89, 3.9, 9.44], [3.9, 3.9, 12.28], [-5.85, 9.75, 12.28], [-5.85, 9.75, 15.04], [3.9, 3.9, 15.04], [3.9, 3.9, 17.79], [-5.85, 9.75, 17.79], [-5.9, 9.78, 20.53], [-0.01, 0.03, 20.53], [-8.01, 7.94, 23.44], [-5.83, 9.75, 23.03], [-3.9, 7.8, 6.77], [-1.96, 5.84, 6.91], [-1.95, 5.85, 9.5], [-3.91, 7.81, 9.44], [-3.9, 7.8, 12.28], [-1.95, 5.85, 12.28], [-1.95, 5.85, 15.04], [-3.9, 7.8, 15.04], [-3.9, 7.8, 17.79], [-1.95, 5.85, 17.79], [-1.9, 5.86, 20.67], [-3.88, 7.73, 20.67], [-3.63, 3.83, 23.48], [-1.74, 5.99, 23.66], [-7.8, 7.8, 6.77], [-5.86, 5.84, 6.91], [-5.85, 5.85, 9.5], [-7.81, 7.81, 9.44], [-7.8, 7.8, 12.28], [-5.85, 5.85, 12.28], [-5.85, 5.85, 15.04], [-7.8, 7.8, 15.04], [-7.8, 7.8, 17.79], [-5.85, 5.85, 17.79], [-5.89, 5.84, 20.54], [-7.73, 7.73, 20.57], [-4.17, 7.83, 23.37], [-6.01, 5.62, 23.9], [-0.0, 3.9, 6.77], [-9.76, 9.74, 6.91], [1.95, 1.95, 9.5], [-0.01, 3.9, 9.44], [0.0, 3.9, 12.28], [1.95, 1.95, 12.28], [1.95, 1.95, 15.04], [0.0, 3.9, 15.04], [0.0, 3.9, 17.79], [1.95, 1.95, 17.79], [1.95, 1.96, 20.48], [-0.03, 3.97, 20.58], [3.88, 3.92, 23.33], [-9.71, 9.77, 22.97], [-3.9, 3.9, 6.77], [-1.96, 1.94, 6.91], [-1.95, 1.95, 9.5], [-3.91, 3.9, 9.44], [-3.9, 3.9, 12.28], [-1.95, 1.95, 12.28], [-1.95, 1.95, 15.04], [-3.9, 3.9, 15.04], [-3.9, 3.9, 17.79], [-1.95, 1.95, 17.79], [-1.92, 1.96, 20.53], [-3.93, 4.0, 20.68], [0.19, 3.8, 23.4], [-1.89, 1.98, 23.06], [-1.35, 1.4, 38.05], [-8.62, 10.87, 38.04], [-6.14, 9.51, 37.89], [0.26, 5.77, 37.79], [-1.55, 2.67, 35.9], [-0.26, 0.22, 35.52], [0.93, 4.19, 35.43], [-3.84, 3.23, 35.77], [-7.08, 11.04, 33.52], [-0.07, 2.27, 33.51], [-2.77, 2.32, 33.46], [2.34, 3.75, 33.05], [-11.05, 8.24, 31.34], [0.54, 3.17, 31.01], [-2.23, 3.3, 30.83], [2.26, 4.93, 30.96], [-3.54, 3.52, 28.59], [0.78, 5.13, 29.0], [3.26, 3.91, 28.92], [-0.71, 2.73, 28.6], [1.43, 3.62, 26.69], [-2.72, 2.46, 26.51], [-0.02, 1.13, 26.44], [-7.21, 10.61, 26.58], [-7.85, 7.9, 38.05], [-7.32, 5.67, 38.04], [-4.84, 4.31, 37.89], [-10.14, 8.37, 37.79], [-8.05, 9.17, 35.9], [-6.76, 6.72, 35.52], [-9.47, 6.79, 35.43], [1.36, 1.93, 35.77], [-5.78, 5.84, 33.52], [-6.57, 8.77, 33.51], [-9.27, 8.82, 33.46], [-8.07, 6.35, 33.05], [-5.85, 6.94, 31.34], [-5.95, 9.7, 31.03], [-8.7, 9.7, 30.9], [-8.11, 7.44, 30.89], [1.6, 2.25, 28.77], [-9.59, 7.77, 28.94], [-7.08, 6.54, 28.86], [-7.08, 9.28, 28.62], [-8.79, 6.3, 26.54], [-8.97, 9.05, 26.54], [-6.4, 7.74, 26.41], [-6.06, 5.59, 25.55], [-2.65, 6.6, 38.05], [-2.12, 4.37, 38.04], [0.36, 3.01, 37.89], [-4.94, 7.07, 37.79], [-2.85, 7.87, 35.9], [-1.56, 5.42, 35.52], [-4.27, 5.49, 35.43], [-5.14, 8.43, 35.77], [-0.58, 4.54, 33.52], [-5.27, 3.57, 33.51], [-4.07, 7.52, 33.46], [-2.87, 5.05, 33.05], [-0.64, 5.64, 31.34], [-4.67, 4.49, 30.97], [-3.52, 8.42, 30.83], [-2.91, 6.16, 30.89], [-4.78, 8.73, 28.51], [-4.35, 6.47, 28.95], [-1.88, 5.26, 28.56], [-5.77, 4.07, 28.49], [-4.0, 5.0, 26.58], [-3.64, 7.78, 26.47], [-1.58, 5.99, 25.77], [-0.91, 3.98, 26.57]], "largest_force_eV_per_A": 0.062}, "run_times": ["structure search with the learned potential PET-MAD and D3 (142 atoms): 210 s on 16 vCPUs (Intel Xeon).", "r²SCAN+rVV10 potentials and edges of a bulk crystal in our DFT code (2 atoms): 4 s on 16 vCPUs (AMD EPYC).", "HSE06 band edges of a bulk crystal in our DFT code (2 atoms): 5 s on 16 vCPUs (AMD EPYC).", "r²SCAN+rVV10 relaxation of a slab in our DFT code, 5 runs (70 to 142 atoms): 59 to 1,315 s each on 16 vCPUs (AMD EPYC, Intel Xeon).", "r²SCAN+rVV10 single point of a slab in our DFT code, 5 runs (70 to 142 atoms): 23 to 493 s each on 16 vCPUs (AMD EPYC, Intel Xeon)."]}